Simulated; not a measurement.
{"capacitor": "A film of monoclinic (P2₁/c) Hf₀.₅Zr₀.₅O₂ (001), 8 cation planes thick, at the polar bulk's lattice, between Ti-ended TiN(111) electrodes", "model": "It's a periodic stack at 0 K, which starts as one domain with abrupt, coherent interfaces, though the search may move their outermost anions. One slab of the electrode joins the film's top to the next image's bottom, which shorts the capacitor. The cell's area is 79.2 Å², each plane has 6 of the film's cations, and the electrodes are strained onto it. The alloy is one ordered arrangement, with the same composition in every layer, so its gap can differ from a random alloy's. Below, the bulk is a crystal that is held at the film's lattice in the plane, and relaxed across it. Unless a change is named, the film starts stoichiometric, with each face ending in half of a plane of O, one for each outermost cation. Its twofold axis lies in the plane, along the polar bulk's long axis, and is listed first. Polarisation is counted from the cubic fluorite's, with every O kept between its two planes of cations.", "method": "Plane-wave PAW DFT in VASP 6.6.1 at 520 eV, with 2 irreducible k-points, Gaussian smearing of 0.15 eV and no spin. For each face the learned potential PET-MAD proposed structures, from a basin-hopping search of the registry and the outermost atoms' places, at one orientation of the electrode. Where it found several low ones, they were ranked by three DFT steps each, in a film of 6 cation planes whose middle was held as in the bulk. The whole stack's atoms and its third cell vector were then relaxed in r²SCAN+rVV10, with PET-MAD proposing the steps. Every other method is a single point on that structure. A barrier is the distance from the Fermi level to the film's band edge, extrapolated to its outermost cations along the straight line of the electrostatic potential at its middle's atoms, whose slope is the field. In a polar (001) fluorite that line is fitted with a tail from each face, which falls to 31% a plane, so its field is the one that the middle would have without the faces' distortions. r²SCAN+rVV10's edges are those of a crystal that repeats the film's middle, on a Γ-centred mesh and without spin–orbit coupling. Each other method's edges are those, moved by its difference from r²SCAN+rVV10 in the bulk. r²SCAN+rVV10, PBEsol, LDA and RPBE, whose gaps are too small, are each self-consistent in the whole stack, as is TASK, whose gap is wider. The values with HSE06's edges keep r²SCAN+rVV10's potential and Fermi level in the stack. The polarisation is the Berry phase of the crystal that repeats the middle, and the displacement field adds the electrons' response to the film's field, by PBEsol's optical permittivity. A layer's offset is null where it lacks a fifth or more of the bulk's anions. A contact is a pair within 1.2 times the sum of its covalent radii, and isn't a bond where anions lie between two metals.", "known_errors": "These ideal interfaces miss our marks against measured ones, which are rough, oxidised and full of defects. Our 52 barriers with HSE06's edges are a mean of 0.6 eV (28%) off, counting three that we couldn't calculate as wholly wrong, and their changes between electrodes 0.47 eV (94%), with 71% of signs right. In GaN the Fermi level always came out too near the valence band, by up to 1.2 eV. In our own tests, HSE06 in the whole stack differed from its edges alone by a mean of 0.15 eV, and by up to 0.7 (25%). An electrode twice as thick moved two stacks' barriers by up to 0.07 eV (3%), and Quantum ESPRESSO matched VASP's PBEsol barriers to a mean of 0.01 eV (under 1%). These energies have no measured values to be checked against. Faces of nearly the same energy can have very different barriers, and the search can miss a lower one. Between HfO₂, Hf₀.₅Zr₀.₅O₂ and ZrO₂ on one electrode, beyond the usual shift between those films, 30% of the barriers differed by over 0.25 eV (14% of their mean), and the worst by 2.5 eV, which can reverse the change on switching. So such a difference may come from the face that was found, and not from the film or electrode.", "numerical_checks": "The relaxation took 7 DFT points, and left a largest force of 0.014 eV/Å. A single point with spin ended with no moment over 0.05 µB. A finer k-mesh moves PBEsol's barriers by up to 0.012 eV (0.3% of its gap), and the voltage across the film from -0.024 to -0.036 V (by 49%).", "the_film's_bulk": {"lattice": "held at the film's in the plane", "atoms_in_its_cell": 12, "that_cell's_r²SCAN+rVV10_edges_A": [5.245, 5.035, 5.249], "angles_deg": [98.6, 90.1, 90.0], "gaps_eV": {"r²SCAN+rVV10": 4.38, "PBEsol": 3.82, "LDA": 3.76, "RPBE": 3.95, "TASK": 5.17, "HSE06": 5.48}, "the_polar_phase's_r²SCAN+rVV10_polarisation_across_the_film_uC_per_cm2": 54.7, "its_PBEsol_optical_permittivity": 5.22}, "the_electrodes": {"crystal": "rock-salt TiN", "face": "Ti-ended TiN(111)", "r²SCAN+rVV10_bulk_a_b_c_A": [4.222, 4.222, 4.222], "principal_strains_to_fit_the_film_percent": [1.4, 1.2], "atomic_planes": 7, "atoms_in_its_first_plane": {"Ti": 10}}, "against_the_polar_film": {"about": "Both capacitors have the same atoms and the polar bulk's lattice in the plane, and each has its own lowest interfaces.", "this_film": "It stays monoclinic.", "the_polar_film": "It stays polar, with 90% of the bulk's polarisation across its middle, though at a face it became distorted.", "energy_over_the_polar_capacitor_meV_per_formula_unit": {"r²SCAN+rVV10": 17.0, "PBEsol": 0.0, "LDA": 19.0, "RPBE": -55.0, "the_methods_agree_in_sign": "no", "PBEsol_on_a_finer_k-mesh": 0.0, "r²SCAN+rVV10_with_spin": 19.0}, "the_same_for_the_bulk_crystals_in_that_plane_meV_per_formula_unit": {"r²SCAN+rVV10": -34.0, "PBEsol": -49.0, "LDA": -41.0, "RPBE": -74.0}, "what_the_two_interfaces_and_the_field_add_to_that_difference_J_per_m2": {"r²SCAN+rVV10": 0.5, "PBEsol": 0.48, "LDA": 0.59, "RPBE": 0.18}}, "the_film": {"outcome": "It stays monoclinic.", "between_the_outermost_cation_planes_A": 18.28, "barriers_at_the_bottom_and_top_eV": {"HSE06's edges on r²SCAN+rVV10's line-up": {"for_electrons": [0.93, 0.89], "for_holes": [4.55, 4.59]}, "r²SCAN+rVV10": {"for_electrons": [0.53, 0.5], "for_holes": [3.84, 3.87]}, "PBEsol": {"for_electrons": [0.39, 0.37], "for_holes": [3.42, 3.44]}, "LDA": {"for_electrons": [0.37, 0.34], "for_holes": [3.39, 3.41]}, "RPBE": {"for_electrons": [0.46, 0.43], "for_holes": [3.49, 3.51]}, "TASK": {"for_electrons": [0.77, 0.72], "for_holes": [4.39, 4.44]}, "PBEsol_on_a_finer_k-mesh": {"for_electrons": [0.41, 0.37], "for_holes": [3.4, 3.44]}}, "upward_field_in_the_film_MV_per_cm": {"r²SCAN+rVV10": -0.2, "PBEsol": -0.1, "LDA": -0.1, "RPBE": -0.2, "TASK": -0.2}, "r²SCAN+rVV10_in_the_middle": {"upward_polarisation_of_its_structure_at_no_field_uC_per_cm2": -0.1, "upward_displacement_field_uC_per_cm2": -0.2, "strain_across_the_film_percent": 1.2}, "r²SCAN+rVV10_cation_planes_from_the_bottom": {"height_A": [0.0, 2.56, 5.19, 7.83, 10.45, 13.09, 15.72, 18.28], "cations'_offset_above_their_layer's_anions_A": [null, 0.0, -0.01, 0.0, 0.0, 0.01, 0.0, null], "that_offset_in_the_bulk_A": [0.0, 0.0, 0.0, 0.0, 0.0, 0.0, 0.0, 0.0], "states_at_the_Fermi_level_per_eV_and_cation": [0.18, 0.014, 0.0011, 7.2e-05, 7.9e-05, 0.0014, 0.016, 0.18], "nearest_phase_of_each_pair_of_neighbouring_layers": ["monoclinic, but distorted", "monoclinic", "monoclinic", "monoclinic", "monoclinic", "monoclinic", "monoclinic, but distorted"], "cations'_mean_Bader_charge_e": [1.99, 2.65, 2.66, 2.66, 2.66, 2.66, 2.65, 1.97]}, "r²SCAN+rVV10_interfaces": {"bottom": {"outermost_cations_to_the_electrode's_first_plane_A": 2.65, "that_plane's_buckling_A": 0.15, "outermost_non-metals'_heights_beyond_those_cations_A": {"O": [1.16, 1.37, 1.38, 1.39, 1.45, 1.47]}, "contacts_from_the_film_to_the_electrode": [{"pair": "O–Ti", "per_nm2": 22.7, "shortest_and_mean_A": [2.03, 2.17]}, {"pair": "Hf–Ti", "per_nm2": 11.4, "shortest_and_mean_A": [2.87, 3.14]}, {"pair": "Zr–Ti", "per_nm2": 13.9, "shortest_and_mean_A": [2.94, 3.43]}], "the_film_is_reconstructed_here": "Its atoms under the outermost cations lie up to 0.8 Å from the bulk's sites.", "Bader_charge_of_the_electrode's_nearer_half_e_per_nm2": 6.01, "outermost_non-metals'_mean_Bader_charges_e": {"O": -1.42}, "search": "PET-MAD relaxed 192 structures, and DFT tried 4. In J/m² over the chosen one they had 0.00, 0.08, 0.04, 0.04 in r²SCAN+rVV10, roughly, and 0.00, 0.12, 0.14, 0.14 on PET-MAD."}, "top": {"outermost_cations_to_the_electrode's_first_plane_A": 2.7, "that_plane's_buckling_A": 0.19, "outermost_non-metals'_heights_beyond_those_cations_A": {"O": [1.18, 1.43, 1.5, 1.5, 1.52, 1.68]}, "contacts_from_the_film_to_the_electrode": [{"pair": "O–Ti", "per_nm2": 22.7, "shortest_and_mean_A": [1.99, 2.15]}, {"pair": "Hf–Ti", "per_nm2": 12.6, "shortest_and_mean_A": [2.95, 3.25]}, {"pair": "Zr–Ti", "per_nm2": 13.9, "shortest_and_mean_A": [3.05, 3.47]}], "the_film_is_reconstructed_here": "Its atoms under the outermost cations lie up to 0.8 Å from the bulk's sites.", "Bader_charge_of_the_electrode's_nearer_half_e_per_nm2": 6.12, "outermost_non-metals'_mean_Bader_charges_e": {"O": -1.41}, "search": "PET-MAD relaxed 192 structures, and DFT tried 4. In J/m² over the chosen one they had 0.00, 0.02, 0.07, 0.13 in r²SCAN+rVV10, roughly, and 0.00, 0.05, 0.08, 0.10 on PET-MAD."}}, "r²SCAN+rVV10_structure": {"formula": "O96Hf24Zr24Ti40N30", "cell_A": [[5.245, 0.0, 0.0], [0.005, 15.105, 0.0], [0.755, -2.489, 30.745]], "only_these_atoms_are_printed": "those from 0.7 Å inside the outermost cations' planes to 3.7 Å outside", "atoms_x_y_z_A": "Ti 3.55 12.95 -2.72; Ti 0.87 14.47 -2.71; Ti 3.52 6.95 -2.70; Ti 0.84 5.46 -2.69; Ti 0.80 8.42 -2.67; Ti 3.49 9.94 -2.65; Ti 3.46 0.83 -2.64; Ti 0.84 11.43 -2.62; Ti 3.52 3.90 -2.58; Ti 0.84 2.37 -2.56; O 1.77 6.90 -1.47; O 4.38 5.59 -1.45; O 1.81 0.80 -1.39; O 4.24 11.50 -1.38; O 4.34 14.29 -1.37; O 4.29 8.52 -1.16; Hf 0.18 10.16 -0.13; Hf 0.20 0.34 -0.10; Zr 2.71 2.39 -0.05; Zr 2.67 12.36 0.02; Hf 5.02 4.42 0.07; Zr 2.85 7.39 0.19; O 1.56 14.01 0.51; O 1.64 8.97 0.57; O 1.64 4.00 0.67; O 3.56 5.78 17.65; O 3.82 10.87 17.66; O 3.59 0.86 17.72; Zr 2.38 2.42 18.10; Zr 2.75 12.57 18.15; Hf 0.20 5.41 18.23; Zr 2.52 7.41 18.37; Hf 5.13 14.85 18.41; Hf 5.00 9.39 18.44; O 0.91 1.35 19.46; O 3.34 9.04 19.72; O 0.73 4.26 19.78; O 0.73 10.56 19.78; O 3.36 2.92 19.80; O 3.30 11.89 19.97; Ti 4.19 13.51 20.87; Ti 1.60 5.92 20.91; Ti 4.25 7.44 20.93; Ti 1.58 15.00 21.00; Ti 1.68 8.98 21.00; Ti 4.30 1.39 21.01; Ti 1.59 2.87 21.01; Ti 4.28 4.36 21.02; Ti 1.59 11.94 21.04; Ti 4.20 10.49 21.06"}}, "run_times": ["r²SCAN+rVV10 relaxation of the film's bulk crystal in VASP, 2 runs (12 atoms): 974 to 2,274 s each on 32 vCPUs (AMD EPYC).", "r²SCAN+rVV10, PBEsol, LDA, RPBE, TASK band edges of the film's bulk crystal in VASP, 2 runs (12 atoms): 110 to 133 s each on 32 vCPUs (AMD EPYC).", "HSE06 band edges of the film's bulk crystal in VASP, 2 runs (12 atoms): 2,856 to 3,068 s each on 32 vCPUs (AMD EPYC).", "r²SCAN+rVV10 Berry phases and PBEsol optical permittivity of the film's bulk crystal in VASP (12 atoms): 1,084 s on 32 vCPUs (AMD EPYC).", "r²SCAN+rVV10 relaxation of an electrode's bulk crystal in VASP (8 atoms): 752 s on 16 vCPUs (AMD EPYC).", "search for an interface's structure with the learned potential PET-MAD, 4 runs (142 atoms): 714 to 835 s each on 32 vCPUs (AMD EPYC, Intel Xeon).", "first relaxation of a capacitor with the learned potential PET-MAD, 16 runs (178 to 214 atoms): 14 to 47 s each on 8 vCPUs (AMD EPYC, Intel Xeon).", "r²SCAN+rVV10 relaxation of a capacitor in VASP, with steps from PET-MAD, 17 runs (178 to 214 atoms): 2,151 to 9,263 s each on 32 vCPUs (AMD EPYC, Intel Xeon).", "r²SCAN+rVV10 single point of a capacitor in VASP, with Bader charges by critic2, 2 runs (214 atoms): 2,504 to 3,171 s each on 32 vCPUs (AMD EPYC).", "PBEsol, LDA, RPBE single points of a capacitor in VASP, 2 runs (214 atoms): 2,857 to 4,260 s each on 32 vCPUs (AMD EPYC, Intel Xeon).", "PBEsol single point of a capacitor in VASP, 2 runs (214 atoms): 3,306 to 3,536 s each on 32 vCPUs (AMD EPYC).", "r²SCAN+rVV10 single point of a capacitor with spin in VASP, 2 runs (214 atoms): 5,019 to 5,934 s each on 32 vCPUs (AMD EPYC).", "TASK single point of a capacitor in VASP, 2 runs (214 atoms): 1,481 to 1,863 s each on 32 vCPUs (AMD EPYC, Intel Xeon).", "r²SCAN+rVV10 band edges and Berry phase of a crystal that repeats the film's middle in VASP, 2 runs (12 atoms): 80 to 114 s each on 32 vCPUs (AMD EPYC)."]}